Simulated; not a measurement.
{"series": "Adsorption of chlorinating gases on hydroxylated monoclinic HfO₂(-111), with 2.3 terminal OH and 2.3 bridging OH per nm², beyond DFT", "what_changes": "the gas", "about": "These values are gathered from the members' own records, and the series may have further members that aren't given here. A pair of members is compared in the methods that have both. The methods disagree on it if two put it in opposite orders, each by more than any stated margin, and it's otherwise too close to tell if one is within that margin. Signs are counted likewise. A percentage is null where the mean size is within the margin. Agreement between methods doesn't show that they're right.", "quantities": [{"quantity": "adsorption energy, in eV", "methods_and_checks": ["Plane-wave PAW DFT, with one adsorbate in a periodic slab's cell. A learned potential proposed the poses, r²SCAN+rVV10 relaxed the best, and the other functionals took its lowest structure, which they relaxed again on metals and left as it was elsewhere, so another form may be lower in them. Each value is for the lowest structure found in which the adsorbate stays whole, counted from the clean slab and the free adsorbate, and is negative for binding. A member that reacted in every start, or in effect in its lowest structure, is missing. Reactions weren't searched for and no barrier was calculated, so a member with no remark on a lower product may be only metastable too. Members can also differ in their cell, as each one's coverage shows, and unlike surfaces in their slab's thickness and in how fully they're ended. The methods beyond DFT are single points on r²SCAN+rVV10's structures. The RPA takes the whole slab and PBEsol's orbitals, and rSE adds renormalised single excitations. A CCSD(T)-corrected value is RPA+rSE's on the slab, or failing that r²SCAN+rVV10's, plus CCSD(T)'s difference from it on a capped cluster."], "members": [{"member": "HCl", "note": "0.8 per nm²; Cl bonded to the surface's Hf at 3.02 Å, hydrogen-bonded; the search also met a lower product of a reaction, at -1.68 eV in r²SCAN+rVV10; in r²SCAN+rVV10 its class is unchecked against measurements; in RPA+rSE its class is unchecked against measurements", "RPA+rSE": -0.59, "RPA": -0.45, "r²SCAN+rVV10": -0.61, "rev-vdW-DF2": -0.51, "RPBE-D3": -0.47, "HSE06-D3": -0.6, "ωB97M-V": -0.59}, {"member": "BCl3", "note": "0.8 per nm²; Cl bonded to the surface's Hf at 2.62 Å, hydrogen-bonded, with 1 O–H bond of the slab opened; in r²SCAN+rVV10 its class is unchecked against measurements; in RPA+rSE its class is unchecked against measurements", "RPA+rSE": -2.27, "RPA": -2.16, "r²SCAN+rVV10": -2.38, "rev-vdW-DF2": -2.06, "RPBE-D3": -1.85, "HSE06-D3": -2.5, "ωB97M-V": -2.46}], "agreement": {"margin": 0.05, "all methods": {"on_each_member's_sign": {"agree": 2, "disagree": 0}, "on_each_pair's_order": {"agree": 1, "disagree": 0}}, "RPA against RPA+rSE": {"on_each_member's_sign": {"agree": 2, "disagree": 0}, "on_each_pair's_order": {"agree": 1, "disagree": 0}, "mean_difference": 0.125, "mean_absolute_difference_as_percent_of_the_mean_size": 8.7, "mean_absolute_difference_in_changes_between_members_as_percent_of_their_mean_size": 1.8}, "r²SCAN+rVV10 against RPA+rSE": {"on_each_member's_sign": {"agree": 2, "disagree": 0}, "on_each_pair's_order": {"agree": 1, "disagree": 0}, "mean_difference": -0.065, "mean_absolute_difference_as_percent_of_the_mean_size": 4.5, "mean_absolute_difference_in_changes_between_members_as_percent_of_their_mean_size": 5.4}, "rev-vdW-DF2 against RPA+rSE": {"on_each_member's_sign": {"agree": 2, "disagree": 0}, "on_each_pair's_order": {"agree": 1, "disagree": 0}, "mean_difference": 0.145, "mean_absolute_difference_as_percent_of_the_mean_size": 10.1, "mean_absolute_difference_in_changes_between_members_as_percent_of_their_mean_size": 7.7}, "RPBE-D3 against RPA+rSE": {"on_each_member's_sign": {"agree": 2, "disagree": 0}, "on_each_pair's_order": {"agree": 1, "disagree": 0}, "mean_difference": 0.27, "mean_absolute_difference_as_percent_of_the_mean_size": 18.9, "mean_absolute_difference_in_changes_between_members_as_percent_of_their_mean_size": 17.9}, "HSE06-D3 against RPA+rSE": {"on_each_member's_sign": {"agree": 2, "disagree": 0}, "on_each_pair's_order": {"agree": 1, "disagree": 0}, "mean_difference": -0.12, "mean_absolute_difference_as_percent_of_the_mean_size": 8.4, "mean_absolute_difference_in_changes_between_members_as_percent_of_their_mean_size": 13.1}, "ωB97M-V against RPA+rSE": {"on_each_member's_sign": {"agree": 2, "disagree": 0}, "on_each_pair's_order": {"agree": 1, "disagree": 0}, "mean_difference": -0.095, "mean_absolute_difference_as_percent_of_the_mean_size": 6.6, "mean_absolute_difference_in_changes_between_members_as_percent_of_their_mean_size": 11.3}}}]}